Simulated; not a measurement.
{"material": "Pm-3m BaZrO₃(100) on P-3m1 BaMg₂P₂(10-11)", "family": "junctions of semiconductors and insulators", "design": {"substrate": "BaMg2P2", "film": "BaZrO3", "fit": 1}, "method": "One abrupt interface between two stoichiometric slabs in vacuum, at 0 K, with the film strained to the substrate. Indices are on the axes of each space group's standard setting. Each crystal was relaxed beforehand in r²SCAN+rVV10 in VASP. The learned potential PET-MAD ranked its faces and endings, and with D3 chose the arrangement, and but for magnetic metals and some other magnets set the film's thinning and inner displacements and each slab's far face, which DFT holds as they are. r²SCAN+rVV10 in our DFT code (PAW, 480 eV, dipole correction) relaxed up to 6 Å on each side of the interface, and the same atoms of each slab alone, for up to three pairs of endings. The values are those of the pair with the highest work of separation less the cost of its two cuts, which is the potential's less what the bare slabs gain in DFT. Band edges are those of the unstrained bulk crystals in HSE06, plus any spin–orbit shift from r²SCAN in VASP, lined up by the atoms' potentials in each slab's middle, and followed to the interface along any field there.", "check_against_measurements": {"summary": "The valence offsets were compared with published measurements on 103 pairs, whatever face was measured, and the conduction offsets on 40, many of them derived from measured gaps. They were 0.91 and 0.93 eV off (root mean square). Half of the valence offsets were within 0.38 eV, but 19 missed by over 1 eV, and the worst by 3.9 eV. Sorted afterwards, those with a face that is said to be made neutral by a partly filled plane, or with a warning of a field, did no better than predicting no change, and those with a gap of over 6 eV were about 1.2 eV off. The work and the dipole are unchecked. About a fifth of the library was added after this comparison: most of its magnets, ordered alloys and semimetals, every crystal of over 24 atoms, and those with Pr, Nd or a noble gas.", "properties": {"valence offset": {"bar": "missed, with a mean error in a change of 0.92 eV, against a bar of 0.35 and 1.76 for predicting no change", "least_change_taken_as_resolved": "0.95 eV"}, "conduction offset": {"bar": "missed, with a mean error in a change of 0.70 eV, against a bar of 0.35 and 1.42 for predicting no change", "least_change_taken_as_resolved": "0.95 eV"}}}, "warnings": ["Nothing tests how far the two crystals would react in time, or whether this interface could be grown. Other faces, endings or oxygen contents can give very different values."], "substrate": {"formula": "BaMg2P2", "space_group": "P-3m1", "lattice_lengths_A": [4.35, 4.35, 7.578], "face": "(10-11)", "cells_in_the_ending": 1, "outer_planes_before_relaxing": "Mg, BaP at 0.9 Å, P at 1.2 Å, Mg at 2.0 Å", "on_the_relaxed_bare_face": "each element's outermost atom lies at a depth of 0.0 Å for Mg, 0.4 Å for P and 0.5 Å for Ba", "hse06_gap_eV": 1.76, "r2scan_rvv10_gap_without_spin_orbit_coupling_eV": 1.44, "spin_orbit_coupling_included": true, "bare_ionisation_energy_eV": 4.0, "bare_electron_affinity_eV": 2.25}, "film": {"formula": "BaZrO3", "space_group": "Pm-3m", "lattice_lengths_A": [4.195, 4.195, 4.195], "face": "(100)", "cells_in_the_ending": 1, "outer_planes_before_relaxing": "ZrO₂, BaO at 2.1 Å", "on_the_relaxed_bare_face": "each element's outermost atom lies at a depth of 0.0 Å for O, 0.1 Å for Zr and 1.9 Å for Ba", "note": "The lattice lengths are the unstrained crystal's, and the bare levels the strained film's.", "hse06_gap_eV": 4.68, "r2scan_rvv10_gap_without_spin_orbit_coupling_eV": 3.74, "spin_orbit_coupling_included": true, "bare_ionisation_energy_eV": 6.55, "bare_electron_affinity_eV": 1.87}, "fit": "4 cells of BaZrO₃(100) on 2 of BaMg₂P₂(10-11), with [010] along [1-210], in 73.6 Å² and 170 atoms; the film is strained by +3.7% and +0.9% in the plane and −0.9% along its normal", "values": {"valence_offset_eV": -3.0, "conduction_offset_eV": -0.08, "work_of_separation_J_per_m2": 1.45, "shortest_distance_across_A": 2.12, "interface_dipole_eV": -0.46, "alignment": "between types I and II, as the two conduction edges are nearly level"}, "standard_errors": {}, "definitions": {"valence_offset_eV": "The film's valence edge less the substrate's.", "conduction_offset_eV": "The film's conduction edge less the substrate's.", "work_of_separation_J_per_m2": "The energy to part the interface into two relaxed slabs, with the film still strained.", "shortest_distance_across_A": "The shortest distance between an atom of the substrate and one of the film.", "interface_dipole_eV": "How far joining raises the film's levels against the substrate's, from where a common vacuum level puts them."}, "search": ["the learned potential PET-MAD, with D3's dispersion, relaxed 32 placings of 2 pairs of endings, and has a work of separation of 1.49 J/m² for this one", "BaMg₂P₂ ends, before relaxing and in one cell of its face, in Mg, BaP at 0.9 Å, P at 1.2 Å, Mg at 2.0 Å", "BaZrO₃ ends, before relaxing and in one cell of its face, in ZrO₂, BaO at 2.1 Å"], "other_endings": ["in the same DFT with BaZrO₃ ending in BaO, ZrO₂ at 2.1 Å, which ranks 0.30 J/m² behind: valence offset −2.72 eV, conduction offset +0.20 eV, dipole −1.78 eV and work of separation 1.13 J/m², with a bare ionisation energy of 4.95 eV for BaZrO₃ and O–Mg nearest across (its joined cell's furthest atom, of Mg, moved 0.44 Å)"], "bonding": "shortest distance across 2.12 Å (O–Mg, the film's atom first); contacts within 1.17 times their covalent radii and 0.7 Å of both atoms' shortest: O–Mg 5.4 per nm² at 2.12–2.33 Å, Zr–P 5.4 per nm² at 2.68–2.83 Å, O–Ba 5.4 per nm² at 2.80–3.22 Å", "structure": {"cell_A": [[4.35, 0.0, 0.0], [0.0, 16.926, 0.0], [0.0, 0.0, 56.0]], "symbols": "Mg P Ba P Mg Mg P Ba P Mg Mg P Ba P Mg Mg P Ba P Mg Mg P Ba P Mg Mg P Ba P Mg Mg P Ba P Mg Mg P Ba P Mg Mg P Ba P Mg Mg P Ba P Mg Mg P Ba P Mg Mg P Ba P Mg Mg P Ba P Mg Mg P Ba P Mg Ba O Zr O O Ba O Zr O O Ba O Zr O O Ba O Zr O O Ba O Zr O O Ba O Zr O O Ba O Zr O O Ba O Zr O O Ba O Zr O O Ba O Zr O O Ba O Zr O O Ba O Zr O O Ba O Zr O O Ba O Zr O O Ba O Zr O O Ba O Zr O O Ba O Zr O O Ba O Zr O O Ba O Zr O O Ba O Zr O O", "substrate_atoms": 70, "positions_from_the_learned_potential_A": [[0.0, 3.19, 6.97], [2.18, 4.41, 7.37], [0.0, 6.9, 7.47], [0.0, 0.82, 7.81], [2.18, 1.99, 8.64], [2.17, 4.85, 9.95], [4.35, 6.1, 10.71], [4.35, 0.07, 10.96], [2.17, 2.53, 11.17], [0.0, 3.76, 11.92], [4.35, 6.54, 13.34], [2.17, 7.78, 14.12], [2.17, 1.76, 14.31], [4.35, 4.2, 14.5], [2.17, 5.43, 15.29], [2.17, 8.22, 16.71], [2.17, 0.99, 17.5], [4.35, 3.43, 17.69], [2.17, 5.87, 17.88], [0.0, 7.11, 18.66], [2.17, 1.43, 20.08], [0.0, 2.67, 20.87], [2.17, 5.11, 21.06], [4.35, 7.55, 21.25], [0.0, 0.33, 22.04], [4.35, 3.11, 23.46], [2.15, 4.35, 24.2], [4.29, 6.81, 24.46], [0.08, 0.75, 24.63], [2.27, 1.96, 25.33], [2.17, 4.81, 26.73], [4.19, 6.0, 27.64], [0.45, 0.03, 28.09], [2.55, 2.5, 27.8], [0.34, 3.67, 28.82], [2.18, 11.65, 6.97], [0.0, 12.87, 7.37], [2.18, 15.36, 7.47], [2.18, 9.28, 7.81], [0.0, 10.45, 8.64], [0.0, 13.31, 9.95], [2.17, 14.56, 10.71], [2.17, 8.53, 10.96], [4.35, 10.99, 11.17], [2.17, 12.22, 11.92], [2.17, 15.0, 13.34], [0.0, 16.24, 14.12], [4.35, 10.22, 14.31], [2.17, 12.66, 14.5], [0.0, 13.9, 15.29], [4.35, 16.68, 16.71], [0.0, 9.45, 17.5], [2.17, 11.9, 17.69], [4.35, 14.34, 17.88], [2.17, 15.58, 18.66], [4.35, 9.89, 20.08], [2.17, 11.13, 20.87], [4.35, 13.57, 21.06], [2.17, 16.01, 21.25], [2.17, 8.79, 22.04], [2.17, 11.57, 23.46], [0.02, 12.81, 24.2], [2.23, 15.27, 24.46], [2.1, 9.21, 24.63], [4.26, 10.42, 25.33], [0.01, 13.28, 26.73], [2.34, 14.46, 27.64], [1.73, 8.49, 28.1], [3.97, 10.96, 27.8], [1.84, 12.13, 28.82], [1.1, 12.64, 48.84], [3.25, 10.51, 49.03], [3.27, 10.52, 47.01], [1.08, 10.51, 46.99], [3.26, 12.63, 46.98], [1.09, 12.63, 44.85], [3.26, 10.51, 44.88], [3.26, 10.52, 42.81], [1.09, 10.52, 42.81], [3.26, 12.63, 42.81], [1.09, 12.63, 40.73], [3.26, 10.52, 40.73], [3.26, 10.52, 38.65], [1.09, 10.52, 38.65], [3.26, 12.63, 38.65], [1.09, 12.63, 36.57], [3.26, 10.52, 36.57], [3.3, 10.5, 34.52], [1.15, 10.52, 34.51], [3.25, 12.63, 34.46], [1.14, 12.63, 32.49], [3.5, 10.48, 32.44], [3.65, 10.45, 30.41], [1.37, 10.52, 30.4], [3.06, 12.62, 30.47], [1.1, 8.4, 48.84], [3.25, 6.28, 49.03], [3.27, 6.28, 47.01], [1.08, 6.28, 46.99], [3.26, 8.4, 46.98], [1.09, 8.4, 44.85], [3.26, 6.28, 44.88], [3.26, 6.28, 42.81], [1.09, 6.28, 42.81], [3.26, 8.4, 42.81], [1.09, 8.4, 40.73], [3.26, 6.28, 40.73], [3.26, 6.28, 38.65], [1.09, 6.28, 38.65], [3.26, 8.4, 38.65], [1.09, 8.4, 36.57], [3.26, 6.28, 36.57], [3.3, 6.29, 34.51], [1.16, 6.27, 34.49], [3.3, 8.4, 34.51], [1.25, 8.34, 32.42], [3.51, 6.36, 32.41], [3.42, 6.23, 30.35], [1.41, 6.35, 30.48], [3.5, 8.43, 30.25], [1.1, 4.17, 48.84], [3.25, 2.05, 49.03], [3.27, 2.05, 47.01], [1.08, 2.05, 46.99], [3.26, 4.17, 46.98], [1.09, 4.17, 44.85], [3.26, 2.05, 44.88], [3.26, 2.05, 42.81], [1.09, 2.05, 42.81], [3.26, 4.17, 42.81], [1.09, 4.17, 40.73], [3.26, 2.05, 40.73], [3.26, 2.05, 38.65], [1.09, 2.05, 38.65], [3.26, 4.17, 38.65], [1.09, 4.17, 36.57], [3.26, 2.05, 36.57], [3.22, 2.04, 34.52], [1.02, 2.06, 34.52], [3.28, 4.17, 34.46], [1.04, 4.16, 32.49], [3.02, 2.01, 32.44], [2.88, 1.99, 30.41], [0.8, 2.06, 30.4], [3.46, 4.16, 30.47], [1.1, 16.87, 48.84], [3.25, 14.74, 49.03], [3.27, 14.75, 47.01], [1.08, 14.74, 46.99], [3.26, 16.86, 46.98], [1.09, 16.86, 44.85], [3.26, 14.75, 44.88], [3.26, 14.75, 42.81], [1.09, 14.75, 42.81], [3.26, 16.86, 42.81], [1.09, 16.86, 40.73], [3.26, 14.75, 40.73], [3.26, 14.75, 38.65], [1.09, 14.75, 38.65], [3.26, 16.86, 38.65], [1.09, 16.86, 36.57], [3.26, 14.75, 36.57], [3.23, 14.75, 34.51], [1.02, 14.74, 34.5], [3.23, 16.86, 34.51], [0.92, 16.8, 32.42], [3.01, 14.82, 32.41], [3.11, 14.69, 30.35], [0.77, 14.81, 30.48], [3.03, 16.89, 30.26]], "relaxed_positions_A": [[0.0, 3.19, 6.97], [2.18, 4.41, 7.37], [0.0, 6.9, 7.47], [0.0, 0.82, 7.81], [2.18, 1.99, 8.64], [2.17, 4.85, 9.95], [4.35, 6.1, 10.71], [4.35, 0.07, 10.96], [2.17, 2.53, 11.17], [0.0, 3.76, 11.92], [4.35, 6.54, 13.34], [2.17, 7.78, 14.12], [2.17, 1.76, 14.31], [4.35, 4.2, 14.5], [2.17, 5.43, 15.29], [2.17, 8.22, 16.71], [2.17, 0.99, 17.5], [4.35, 3.43, 17.69], [2.17, 5.87, 17.88], [0.0, 7.11, 18.66], [2.17, 1.43, 20.08], [0.0, 2.67, 20.87], [2.17, 5.11, 21.06], [4.35, 7.55, 21.25], [0.0, 0.33, 22.04], [4.35, 3.11, 23.46], [2.15, 4.35, 24.21], [4.3, 6.82, 24.46], [0.08, 0.75, 24.64], [2.27, 1.97, 25.33], [2.16, 4.81, 26.74], [4.18, 6.01, 27.66], [0.46, 0.04, 28.13], [2.56, 2.5, 27.82], [0.33, 3.69, 28.83], [2.18, 11.65, 6.97], [0.0, 12.87, 7.37], [2.18, 15.36, 7.47], [2.18, 9.28, 7.81], [0.0, 10.45, 8.64], [0.0, 13.31, 9.95], [2.17, 14.56, 10.71], [2.17, 8.53, 10.96], [4.35, 10.99, 11.17], [2.17, 12.22, 11.92], [2.17, 15.0, 13.34], [0.0, 16.24, 14.12], [4.35, 10.22, 14.31], [2.17, 12.66, 14.5], [0.0, 13.9, 15.29], [4.35, 16.68, 16.71], [0.0, 9.45, 17.5], [2.17, 11.9, 17.69], [4.35, 14.34, 17.88], [2.17, 15.58, 18.66], [4.35, 9.89, 20.08], [2.17, 11.13, 20.87], [4.35, 13.57, 21.06], [2.17, 16.01, 21.25], [2.17, 8.79, 22.04], [2.17, 11.57, 23.46], [0.02, 12.82, 24.21], [2.23, 15.28, 24.46], [2.1, 9.21, 24.64], [4.26, 10.44, 25.33], [0.01, 13.28, 26.74], [2.35, 14.48, 27.66], [1.72, 8.5, 28.13], [3.97, 10.96, 27.82], [1.85, 12.15, 28.83], [1.1, 12.65, 48.86], [3.25, 10.52, 49.05], [3.27, 10.53, 47.04], [1.08, 10.53, 47.01], [3.26, 12.64, 47.0], [1.09, 12.64, 44.87], [3.26, 10.53, 44.9], [3.26, 10.53, 42.84], [1.09, 10.53, 42.84], [3.26, 12.64, 42.84], [1.09, 12.64, 40.76], [3.26, 10.53, 40.76], [3.26, 10.53, 38.68], [1.09, 10.53, 38.68], [3.26, 12.64, 38.68], [1.09, 12.64, 36.6], [3.26, 10.53, 36.6], [3.3, 10.52, 34.53], [1.16, 10.54, 34.56], [3.25, 12.65, 34.5], [1.13, 12.65, 32.49], [3.52, 10.5, 32.47], [3.62, 10.47, 30.44], [1.37, 10.54, 30.44], [3.07, 12.64, 30.49], [1.1, 8.42, 48.86], [3.25, 6.29, 49.05], [3.27, 6.3, 47.04], [1.08, 6.29, 47.01], [3.26, 8.41, 47.0], [1.09, 8.41, 44.87], [3.26, 6.3, 44.9], [3.26, 6.3, 42.84], [1.09, 6.3, 42.84], [3.26, 8.41, 42.84], [1.09, 8.41, 40.76], [3.26, 6.3, 40.76], [3.26, 6.3, 38.68], [1.09, 6.3, 38.68], [3.26, 8.41, 38.68], [1.09, 8.41, 36.6], [3.26, 6.3, 36.6], [3.29, 6.3, 34.52], [1.15, 6.29, 34.53], [3.29, 8.41, 34.55], [1.25, 8.35, 32.42], [3.5, 6.36, 32.44], [3.41, 6.25, 30.37], [1.39, 6.36, 30.52], [3.48, 8.44, 30.3], [1.1, 4.18, 48.86], [3.25, 2.06, 49.05], [3.27, 2.07, 47.04], [1.08, 2.06, 47.01], [3.26, 4.18, 47.0], [1.09, 4.18, 44.87], [3.26, 2.06, 44.9], [3.26, 2.06, 42.84], [1.09, 2.06, 42.84], [3.26, 4.18, 42.84], [1.09, 4.18, 40.76], [3.26, 2.06, 40.76], [3.26, 2.06, 38.68], [1.09, 2.06, 38.68], [3.26, 4.18, 38.68], [1.09, 4.18, 36.6], [3.26, 2.06, 36.6], [3.23, 2.05, 34.53], [1.02, 2.07, 34.56], [3.27, 4.18, 34.5], [1.05, 4.19, 32.49], [3.0, 2.03, 32.47], [2.9, 2.01, 30.44], [0.81, 2.08, 30.44], [3.45, 4.17, 30.49], [1.1, 16.88, 48.86], [3.25, 14.75, 49.05], [3.27, 14.76, 47.04], [1.08, 14.76, 47.01], [3.26, 16.87, 47.0], [1.09, 16.87, 44.87], [3.26, 14.76, 44.9], [3.26, 14.76, 42.84], [1.09, 14.76, 42.84], [3.26, 16.88, 42.84], [1.09, 16.88, 40.76], [3.26, 14.76, 40.76], [3.26, 14.76, 38.68], [1.09, 14.76, 38.68], [3.26, 16.88, 38.68], [1.09, 16.88, 36.6], [3.26, 14.76, 36.6], [3.23, 14.76, 34.52], [1.02, 14.75, 34.53], [3.23, 16.87, 34.55], [0.93, 16.81, 32.42], [3.03, 14.82, 32.44], [3.12, 14.71, 30.37], [0.79, 14.83, 30.52], [3.04, 16.9, 30.3]], "largest_force_eV_per_A": 0.013}, "run_times": ["structure search with the learned potential PET-MAD and D3 (170 atoms): 429 s on 16 vCPUs (AMD EPYC).", "r²SCAN+rVV10 potentials and edges of a bulk crystal in our DFT code, 2 runs (5 atoms): 4 to 5 s each on 16 vCPUs (AMD EPYC).", "HSE06 band edges of a bulk crystal in our DFT code, 2 runs (5 atoms): 5 to 8 s each on 16 vCPUs (AMD EPYC).", "r²SCAN+rVV10 relaxation of a slab in our DFT code, 5 runs (70 to 170 atoms): 64 to 729 s each on 16 vCPUs (Intel Xeon).", "r²SCAN+rVV10 single point of a slab in our DFT code, 5 runs (70 to 170 atoms): 64 to 518 s each on 16 vCPUs (AMD EPYC, Intel Xeon)."]}